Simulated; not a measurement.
{"material": "Fm-3m PbSe(111) on P6₃/mmc BN(0001)", "family": "junctions of semiconductors and insulators", "design": {"substrate": "BN", "film": "PbSe", "fit": 1}, "method": "One abrupt interface between two stoichiometric slabs in vacuum, at 0 K, with the film strained to the substrate. Indices are on the axes of each space group's standard setting. Each crystal was relaxed beforehand in r²SCAN+rVV10 in VASP. The learned potential PET-MAD ranked its faces and endings, and with D3 chose the arrangement, and but for magnetic metals and some other magnets set the film's thinning and inner displacements and each slab's far face, which DFT holds as they are. r²SCAN+rVV10 in our DFT code (PAW, 480 eV, dipole correction) relaxed up to 6 Å on each side of the interface, and the same atoms of each slab alone, for up to three pairs of endings. The values are those of the pair with the highest work of separation less the cost of its two cuts, which is the potential's. Band edges are those of the unstrained bulk crystals in HSE06, plus any spin–orbit shift, lined up by the atoms' potentials in each slab's middle, and followed to the interface along any field there. The spin–orbit shifts of PbSe are HSE06's own, on that build. They're how far the whole zone's edges move, against the mean potential, when the coupling is turned on.", "check_against_measurements": {"summary": "The valence offsets were compared with published measurements on 103 pairs, whatever face was measured, and the conduction offsets on 40, many of them derived from measured gaps. They were 0.91 and 0.93 eV off (root mean square). Half of the valence offsets were within 0.38 eV, but 19 missed by over 1 eV, and the worst by 3.9 eV. Sorted afterwards, those with a face that is said to be made neutral by a partly filled plane, or with a warning of a field, did no better than predicting no change, and those with a gap of over 6 eV were about 1.2 eV off. The work and the dipole are unchecked. About a fifth of the library was added after this comparison: most of its magnets, ordered alloys and semimetals, every crystal of over 24 atoms, and those with Pr, Nd or a noble gas.", "properties": {"valence offset": {"bar": "missed, with a mean error in a change of 0.92 eV, against a bar of 0.35 and 1.76 for predicting no change", "least_change_taken_as_resolved": "0.95 eV"}, "conduction offset": {"bar": "missed, with a mean error in a change of 0.70 eV, against a bar of 0.35 and 1.42 for predicting no change", "least_change_taken_as_resolved": "0.95 eV"}}}, "known_limit": "Our DFT code often warns that a k-mesh, which is shifted off Γ, lacks the crystal's symmetry. For 107 bulk crystals with that warning, the HSE06 gaps were within 0.1 eV of VASP's. Its effect on the slabs is untested.", "warnings": ["Nothing tests how far the two crystals would react in time, or whether this interface could be grown. Other faces, endings or oxygen contents can give very different values."], "caution": "Some of these results are doubtful; see the notes after them.", "substrate": {"formula": "BN", "space_group": "P6_3/mmc", "lattice_lengths_A": [2.502, 2.502, 6.471], "face": "(0001)", "cells_in_the_ending": 1, "outer_planes_before_relaxing": "BN, BN at 3.2 Å", "on_the_relaxed_bare_face": "each element's outermost atom lies at a depth of 0.0 Å for B and 0.0 Å for N", "hse06_gap_eV": 5.5, "r2scan_rvv10_gap_without_spin_orbit_coupling_eV": 4.72, "spin_orbit_coupling_included": false, "bare_ionisation_energy_eV": 6.57, "bare_electron_affinity_eV": 1.07}, "film": {"formula": "PbSe", "space_group": "Fm-3m", "lattice_lengths_A": [6.145, 6.145, 6.145], "face": "(111)", "cells_in_the_ending": 2, "outer_planes_before_relaxing": "Pb, Se₂ at 1.8 Å", "on_the_relaxed_bare_face": "each element's outermost atom lies at a depth of 0.0 Å for Pb and 1.3 Å for Se", "note": "The lattice lengths are the unstrained crystal's, and the bare levels the strained film's.", "hse06_gap_eV": 0.15, "r2scan_rvv10_gap_without_spin_orbit_coupling_eV": 0.57, "spin_orbit_coupling_included": true, "bare_ionisation_energy_eV": 4.06, "bare_electron_affinity_eV": 3.91}, "fit": "2 cells of PbSe(111) on 6 of BN(0001), with [1-10] along [1-100], in 32.5 Å² and 100 atoms; the film is strained by −0.3% and −0.3% in the plane and +0.4% along its normal", "values": {"valence_offset_eV": 2.79, "conduction_offset_eV": -2.56, "work_of_separation_J_per_m2": 0.22, "shortest_distance_across_A": 3.37, "interface_dipole_eV": 0.28, "alignment": "straddling (type I), with the lower conduction edge in PbSe and the higher valence edge in PbSe"}, "standard_errors": {}, "definitions": {"valence_offset_eV": "The film's valence edge less the substrate's.", "conduction_offset_eV": "The film's conduction edge less the substrate's.", "work_of_separation_J_per_m2": "The energy to part the interface into two relaxed slabs, with the film still strained.", "shortest_distance_across_A": "The shortest distance between an atom of the substrate and one of the film.", "interface_dipole_eV": "How far joining raises the film's levels against the substrate's, from where a common vacuum level puts them."}, "search": ["the learned potential PET-MAD, with D3's dispersion, relaxed 32 placings, and has a work of separation of 0.18 J/m² for this one", "BN ends, before relaxing and in one cell of its face, in BN, BN at 3.2 Å", "PbSe(111) is made neutral by a partly filled outer plane, and ends, before relaxing and in 2 cells of its face, in Pb, Se₂ at 1.8 Å"], "other_endings": [], "bonding": "shortest distance across 3.37 Å (Pb–B, the film's atom first); contacts within 1.17 times their covalent radii and 0.7 Å of both atoms' shortest: none", "structure": {"cell_A": [[0.0, 4.334, 0.0], [-7.507, 0.0, 0.0], [0.0, 0.0, 57.6]], "symbols": "B N B N B N B N B N B N B N B N B N B N B N B N B N B N B N B N B N B N B N B N B N B N B N B N B N B N B N B N B N B N B N B N B N B N B N B N Pb Se Se Pb Pb Se Se Pb Pb Se Se Pb Pb Se Se Pb Pb Se Se Pb Pb Se Se Pb Pb Se Se Pb", "substrate_atoms": 72, "positions_from_the_learned_potential_A": [[-4.99, 1.44, 6.69], [-3.74, 0.72, 6.69], [-3.76, 0.71, 10.01], [-5.01, 1.44, 10.01], [-5.0, 1.44, 13.38], [-3.75, 0.72, 13.38], [-3.75, 0.72, 16.61], [-5.0, 1.44, 16.61], [-5.0, 1.43, 19.97], [-3.75, 0.71, 19.97], [-3.76, 0.69, 23.31], [-5.01, 1.41, 23.3], [-6.24, 3.61, 6.69], [-4.99, 2.89, 6.69], [-5.01, 2.88, 10.01], [-6.27, 3.6, 10.01], [-6.26, 3.61, 13.38], [-5.0, 2.89, 13.38], [-5.0, 2.89, 16.61], [-6.26, 3.61, 16.61], [-6.25, 3.6, 19.97], [-5.0, 2.88, 19.97], [-5.01, 2.86, 23.3], [-6.27, 3.58, 23.3], [-2.49, 1.44, 6.69], [-1.23, 0.72, 6.69], [-1.26, 0.71, 10.01], [-2.51, 1.44, 10.01], [-2.5, 1.44, 13.38], [-1.25, 0.72, 13.38], [-1.25, 0.72, 16.61], [-2.5, 1.44, 16.61], [-2.5, 1.43, 19.97], [-1.25, 0.71, 19.97], [-1.26, 0.69, 23.32], [-2.51, 1.41, 23.32], [-3.74, 3.61, 6.69], [-2.49, 2.89, 6.69], [-2.51, 2.88, 10.01], [-3.76, 3.6, 10.01], [-3.75, 3.61, 13.38], [-2.5, 2.89, 13.38], [-2.5, 2.89, 16.61], [-3.75, 3.61, 16.61], [-3.75, 3.6, 19.97], [-2.5, 2.88, 19.97], [-2.51, 2.86, 23.33], [-3.76, 3.58, 23.32], [-7.49, 1.44, 6.69], [-6.24, 0.72, 6.69], [-6.27, 0.71, 10.01], [-0.01, 1.44, 10.01], [0.0, 1.44, 13.38], [-6.26, 0.72, 13.38], [-6.26, 0.72, 16.61], [0.0, 1.44, 16.61], [-7.5, 1.43, 19.97], [-6.25, 0.71, 19.97], [-6.26, 0.69, 23.29], [-0.01, 1.41, 23.31], [-1.23, 3.61, 6.69], [-7.49, 2.89, 6.69], [-0.01, 2.88, 10.01], [-1.26, 3.6, 10.01], [-1.25, 3.61, 13.38], [0.0, 2.89, 13.38], [0.0, 2.89, 16.61], [-1.25, 3.61, 16.61], [-1.25, 3.6, 19.97], [-7.5, 2.88, 19.97], [-0.01, 2.86, 23.3], [-1.26, 3.58, 23.32], [-7.3, 2.72, 50.91], [-5.01, 2.72, 49.4], [-1.08, 0.55, 49.54], [-2.42, 2.72, 47.59], [-6.13, 0.55, 47.73], [-7.5, 2.72, 45.83], [-3.63, 0.55, 45.9], [-4.94, 2.72, 44.08], [-1.19, 0.55, 44.08], [-2.44, 2.72, 42.3], [-6.19, 0.55, 42.3], [-7.44, 2.72, 40.52], [-3.69, 0.55, 40.52], [-4.94, 2.72, 38.74], [-1.19, 0.55, 38.74], [-2.44, 2.72, 36.96], [-6.19, 0.55, 36.96], [-7.44, 2.72, 35.18], [-3.69, 0.55, 35.18], [-4.94, 2.72, 33.4], [-1.19, 0.55, 33.4], [-2.49, 2.72, 31.6], [-6.13, 0.55, 31.67], [-0.0, 2.73, 29.75], [-3.7, 0.56, 29.88], [-5.01, 2.73, 27.99], [-1.13, 0.56, 28.07], [-6.3, 0.56, 26.65]], "relaxed_positions_A": [[-4.99, 1.44, 6.69], [-3.74, 0.72, 6.69], [-3.76, 0.71, 10.01], [-5.01, 1.44, 10.01], [-5.0, 1.44, 13.38], [-3.75, 0.72, 13.38], [-3.75, 0.72, 16.61], [-5.0, 1.44, 16.61], [-5.0, 1.44, 19.95], [-3.75, 0.71, 19.95], [-3.75, 0.69, 23.29], [-5.01, 1.41, 23.27], [-6.24, 3.61, 6.69], [-4.99, 2.89, 6.69], [-5.01, 2.88, 10.01], [-6.27, 3.6, 10.01], [-6.26, 3.61, 13.38], [-5.0, 2.89, 13.38], [-5.0, 2.89, 16.61], [-6.26, 3.61, 16.61], [-6.26, 3.6, 19.95], [-5.0, 2.88, 19.95], [-5.01, 2.86, 23.27], [-6.26, 3.58, 23.26], [-2.49, 1.44, 6.69], [-1.23, 0.72, 6.69], [-1.26, 0.71, 10.01], [-2.51, 1.44, 10.01], [-2.5, 1.44, 13.38], [-1.25, 0.72, 13.38], [-1.25, 0.72, 16.61], [-2.5, 1.44, 16.61], [-2.5, 1.44, 19.95], [-1.25, 0.71, 19.95], [-1.26, 0.69, 23.29], [-2.51, 1.41, 23.3], [-3.74, 3.61, 6.69], [-2.49, 2.89, 6.69], [-2.51, 2.88, 10.01], [-3.76, 3.6, 10.01], [-3.75, 3.61, 13.38], [-2.5, 2.89, 13.38], [-2.5, 2.89, 16.61], [-3.75, 3.61, 16.61], [-3.75, 3.6, 19.95], [-2.5, 2.88, 19.95], [-2.51, 2.86, 23.3], [-3.76, 3.58, 23.29], [-7.49, 1.44, 6.69], [-6.24, 0.72, 6.69], [-6.27, 0.71, 10.01], [-0.01, 1.44, 10.01], [0.0, 1.44, 13.38], [-6.26, 0.72, 13.38], [-6.26, 0.72, 16.61], [0.0, 1.44, 16.61], [-7.51, 1.44, 19.95], [-6.26, 0.71, 19.95], [-6.26, 0.69, 23.26], [-0.0, 1.41, 23.27], [-1.23, 3.61, 6.69], [-7.49, 2.89, 6.69], [-0.01, 2.88, 10.01], [-1.26, 3.6, 10.01], [-1.25, 3.61, 13.38], [0.0, 2.89, 13.38], [0.0, 2.89, 16.61], [-1.25, 3.61, 16.61], [-1.25, 3.6, 19.95], [-7.51, 2.88, 19.95], [-0.01, 2.86, 23.27], [-1.26, 3.58, 23.29], [-7.31, 2.73, 50.85], [-5.02, 2.73, 49.33], [-1.09, 0.56, 49.48], [-2.43, 2.73, 47.53], [-6.14, 0.56, 47.66], [-7.51, 2.73, 45.76], [-3.64, 0.56, 45.84], [-4.95, 2.73, 44.02], [-1.19, 0.56, 44.02], [-2.45, 2.73, 42.24], [-6.2, 0.56, 42.24], [-7.45, 2.73, 40.46], [-3.7, 0.56, 40.46], [-4.95, 2.73, 38.68], [-1.19, 0.56, 38.68], [-2.45, 2.73, 36.9], [-6.2, 0.56, 36.9], [-7.45, 2.73, 35.11], [-3.7, 0.56, 35.11], [-4.95, 2.73, 33.33], [-1.19, 0.56, 33.33], [-2.47, 2.73, 31.54], [-6.16, 0.56, 31.58], [-0.02, 2.73, 29.7], [-3.71, 0.56, 29.86], [-4.97, 2.73, 27.93], [-1.17, 0.56, 28.01], [-6.31, 0.56, 26.62]], "largest_force_eV_per_A": 0.025}, "notes_on_the_results": {"warnings": ["PbSe's bare levels, and so the dipole, are those of its partly filled plane, and may be far from a real surface's. So may the line-up, where the crystals hardly bond.", "Spin–orbit coupling may close or invert PbSe's gap, so its edges may be out by a few tenths of an eV.", "The comparison with measurements had no search of the whole zone, and took every spin–orbit shift from r²SCAN, so it doesn't test how the edges of PbSe are found here."]}, "run_times": ["structure search with the learned potential PET-MAD and D3 (100 atoms): 256 s on 16 vCPUs (AMD EPYC).", "r²SCAN+rVV10 potentials and edges of a bulk crystal in our DFT code, 2 runs (2 to 4 atoms): 3 to 4 s each on 16 vCPUs (AMD EPYC).", "HSE06 band edges of a bulk crystal in our DFT code, 2 runs (2 to 4 atoms): 4 to 6 s each on 16 vCPUs (AMD EPYC).", "r²SCAN+rVV10 relaxation of a slab in our DFT code, 3 runs (28 to 100 atoms): 34 to 193 s each on 16 vCPUs (AMD EPYC, Intel Xeon).", "r²SCAN+rVV10 single point of a slab in our DFT code, 3 runs (28 to 100 atoms): 19 to 76 s each on 16 vCPUs (AMD EPYC, Intel Xeon).", "HSE06 band edges of BN, at listed points and over the zone, in our DFT code (4 atoms): 6 s on 16 vCPUs (AMD EPYC).", "HSE06 band edges of PbSe, at listed points and over the zone, in our DFT code (2 atoms): 9 s on 16 vCPUs (Intel Xeon).", "HSE06 band edges of PbSe over the zone, without and with spin–orbit coupling, each started from r²SCAN, in our DFT code (2 atoms): 41 s on 16 vCPUs (Intel Xeon)."]}